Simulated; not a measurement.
{"series": "Interstitial F at the dislocations of Mo", "what_changes": "the dislocation", "about": "These values are gathered from the members' own records, and the series may have further members that aren't given here. A pair of members is compared in the methods that have both. The methods disagree on it if two put it in opposite orders, each by more than any stated margin, and it's otherwise too close to tell if one is within that margin. Signs are counted likewise. A percentage is null where the mean size is within the margin. Agreement between methods doesn't show that they're right.", "quantities": [{"quantity": "the binding energy at the best place found, in eV (positive for attraction)", "methods_and_checks": ["Plane-wave PAW DFT, on periodic arrays of dislocations 1 to 4 nm apart. PBEsol relaxed the structures, or RPBE those of Fe, Co and Ni, and the other methods are single points. This kind of calculation narrowly missed its check against measurements. r²SCAN gave 9 of 13 bindings within a factor of 1.5 (median error 18%), while H in Al, N in Fe, O in Ta and Ag in Al were 36 to 70% too weak. Differences between like cases had 13 of 16 signs right, but a median error of 53%, where 50% was allowed. That covers only the hosts Al, Fe, Ni, Cu, Ag, Ta and W."], "members": [{"member": "1/2⟨111⟩ edge dislocation", "PBEsol": 2.9, "r²SCAN": 2.95, "RPBE": 2.84}, {"member": "1/2⟨111⟩ screw dislocation", "PBEsol": 1.51, "r²SCAN": 1.56, "RPBE": 1.42}, {"member": "1/2⟨111⟩ 71° mixed dislocation", "PBEsol": 2.95, "r²SCAN": 3.03, "RPBE": 2.89}, {"member": "⟨100⟩ edge dislocation", "PBEsol": 3.99, "r²SCAN": 4.13, "RPBE": 3.93}], "agreement": {"margin": 0.03, "all methods": {"on_each_member's_sign": {"agree": 4, "disagree": 0}, "on_each_pair's_order": {"agree": 6, "disagree": 0}}, "r²SCAN against PBEsol": {"on_each_member's_sign": {"agree": 4, "disagree": 0}, "on_each_pair's_order": {"agree": 6, "disagree": 0}, "mean_difference": 0.08, "mean_absolute_difference_as_percent_of_the_mean_size": 2.8, "mean_absolute_difference_in_changes_between_members_as_percent_of_their_mean_size": 4.0}, "RPBE against PBEsol": {"on_each_member's_sign": {"agree": 4, "disagree": 0}, "on_each_pair's_order": {"agree": 6, "disagree": 0}, "mean_difference": -0.0675, "mean_absolute_difference_as_percent_of_the_mean_size": 2.4, "mean_absolute_difference_in_changes_between_members_as_percent_of_their_mean_size": 1.2}}}]}